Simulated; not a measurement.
{"material": "P6₃mc MoN(10-10) on P4/nmm BiOF(001)", "family": "metals on semiconductors and insulators", "design": {"substrate": "BiOF", "film": "MoN", "fit": 1}, "method": "One abrupt interface between two stoichiometric slabs in vacuum, at 0 K, with the film strained to the substrate. Indices are on the axes of each space group's standard setting. Each crystal was relaxed beforehand in r²SCAN+rVV10 in VASP. The learned potential PET-MAD ranked its faces and endings, and with D3 chose the arrangement, and but for magnetic metals and some other magnets set the film's thinning and inner displacements and each slab's far face, which DFT holds as they are. r²SCAN+rVV10 in our DFT code (PAW, 480 eV, dipole correction) relaxed up to 6 Å on each side of the interface, and the same atoms of each slab alone, for up to three pairs of endings. The values are those of the pair with the highest work of separation less the cost of its two cuts, which is the potential's less what the bare slabs gain in DFT. Band edges are those of the unstrained bulk crystals in HSE06, plus any spin–orbit shift, lined up by the atoms' potentials in each slab's middle, and followed to the interface along any field there. The spin–orbit shifts of BiOF are HSE06's own, on that build. They're how far the whole zone's edges move, against the mean potential, when the coupling is turned on.", "check_against_measurements": {"summary": "The barriers were compared with published measurements on 249 pairs, whatever face was measured and with a pair's two barriers related by its measured gap, and were 0.45 eV off for electrons and 0.53 for holes (root mean square), with the largest misses on wide gaps. Their differences between two substrates under one metal beat predicting none, though for electrons only narrowly without the gaps of over 5 eV, but those between two metals on one substrate didn't: they were 0.44 eV off against 0.38, though 70% of those measured at 0.2 eV or more had the right sign. The works were compared with those of 62 pairs, mostly from liquid drops on ceramics or glass and then raised by 28% (the median by which the solid metals' calculated surface energies exceed their liquids' measured surface tensions), and were 0.76 J/m² too high on average, most of all on nitrides, SiC and diamond, and their differences were worse than predicting none (1.04 against 0.54 J/m²). The dipole is unchecked. Where two metals' barriers were calculated to differ by 0.65 eV or more, the measured difference was typically a third of that, so a ranking of metals is the calculation's, and may not hold in real contacts. The 25 electron barriers that were calculated at 0.6 eV or less, with 1.5 eV or more for holes, were 0.5 eV too low on average. About a fifth of the library was added after this comparison: most of its magnets, ordered alloys and semimetals, every crystal of over 24 atoms, and those with Pr, Nd or a noble gas. Eleven electron barriers with those metals, seven of them Cr's, were then 0.77 eV off, or 0.43 without Cr on BN, which was 2.2 eV too low. Three more were stopped unfinished.", "properties": {"electron barrier": {"bar": "missed, with an error in a change of substrate of 0.63 eV, against a bar of 0.40 and 1.31 for predicting no change", "least_change_taken_as_resolved": "0.65 eV"}, "hole barrier": {"bar": "missed, with an error in a change of substrate of 0.80 eV, against a bar of 0.40 and 1.71 for predicting no change", "least_change_taken_as_resolved": "0.8 eV"}}, "failed": {"a barrier's change between two metals on one substrate": "an error of 0.44 eV, against a bar of 0.40 and 0.38 for predicting no change", "work of separation": "an error in a change of 1.04 J/m², against a bar of 0.45 and 0.54 for predicting no change"}}, "known_limit": "Against measurements of liquid metals on crystals with a gap, this method's works of separation did worse than predicting no change. They are those of ideal, clean faces, and can be many times the measured ones, above all on diamond, SiC and nitrides.", "warnings": ["Nothing tests how far the two crystals would react in time, or whether this interface could be grown. Other faces, endings or oxygen contents can give very different values."], "caution": "Some of these results are doubtful; see the notes after them.", "substrate": {"formula": "BiOF", "space_group": "P4/nmm", "lattice_lengths_A": [3.729, 3.729, 6.179], "face": "(001)", "cells_in_the_ending": 1, "outer_planes_before_relaxing": "F, Bi at 0.8 Å, O₂ at 2.1 Å", "on_the_relaxed_bare_face": "each element's outermost atom lies at a depth of 0.0 Å for F, 0.8 Å for Bi and 2.1 Å for O", "hse06_gap_eV": 4.09, "r2scan_rvv10_gap_without_spin_orbit_coupling_eV": 3.78, "spin_orbit_coupling_included": true, "bare_ionisation_energy_eV": 7.48, "bare_electron_affinity_eV": 3.4}, "film": {"formula": "MoN", "space_group": "P6_3mc", "lattice_lengths_A": [5.733, 5.733, 5.637], "face": "(10-10)", "cells_in_the_ending": 1, "outer_planes_before_relaxing": "N₂, Mo₄ at 0.8 Å, N₂ at 1.7 Å, N₂ at 2.5 Å", "on_the_relaxed_bare_face": "each element's outermost atom lies at a depth of 0.0 Å for N and 0.7 Å for Mo", "note": "The lattice lengths are the unstrained crystal's, and the bare levels the strained film's.", "bare_work_function_eV": null}, "fit": "2 cells of MoN(10-10) on 5 of BiOF(001), with [1-21-3] along [120], in 69.5 Å² and 186 atoms; the film is strained by +4.6% and +2.8% in the plane and −2.6% along its normal", "values": {"electron_barrier_eV": 0.11, "hole_barrier_eV": 3.98, "work_of_separation_J_per_m2": null, "shortest_distance_across_A": 2.18, "interface_dipole_eV": null}, "standard_errors": {}, "definitions": {"electron_barrier_eV": "The substrate's conduction edge less the Fermi level.", "hole_barrier_eV": "The Fermi level less the substrate's valence edge.", "work_of_separation_J_per_m2": "The energy to part the interface into two relaxed slabs, with the film still strained.", "shortest_distance_across_A": "The shortest distance between an atom of the substrate and one of the film.", "interface_dipole_eV": "How far joining raises the film's levels against the substrate's, from where a common vacuum level puts them."}, "search": ["BiOF ends, before relaxing and in one cell of its face, in F, Bi at 0.8 Å, O₂ at 2.1 Å", "MoN ends, before relaxing and in one cell of its face, in N₂, Mo₄ at 0.8 Å, N₂ at 1.7 Å, N₂ at 2.5 Å"], "other_endings": null, "bonding": "shortest distance across 2.18 Å (Mo–F, the film's atom first); contacts within 1.17 times their covalent radii and 0.7 Å of both atoms' shortest: Mo–F 10.1 per nm² at 2.18–2.41 Å, N–Bi 1.4 per nm² at 2.52 Å", "structure": {"cell_A": [[3.729, 7.458, 0.0], [-7.458, 3.729, 0.0], [0.0, 0.0, 44.8]], "symbols": "F Bi O O Bi F F Bi O O Bi F F Bi O O Bi F F Bi O O Bi F F Bi O O Bi F F Bi O O Bi F F Bi O O Bi F F Bi O O Bi F F Bi O O Bi F F Bi O O Bi F F Bi O O Bi F F Bi O O Bi F F Bi O O Bi F F Bi O O Bi F F Bi O O Bi F N N Mo Mo Mo Mo N N N N Mo Mo Mo Mo N N N N Mo Mo Mo Mo N N N N Mo Mo Mo Mo N N N N Mo Mo Mo Mo N N N N Mo Mo Mo Mo N N N N Mo Mo Mo Mo N N N N Mo Mo Mo Mo N N N N Mo Mo Mo Mo N N N N Mo Mo Mo Mo N N N N Mo Mo Mo Mo N N N N Mo Mo Mo Mo N N", "substrate_atoms": 90, "positions_from_the_learned_potential_A": [[-1.73, 3.9, 6.59], [-3.83, 5.47, 7.41], [-3.74, 3.71, 8.72], [-1.88, 5.58, 8.72], [-1.91, 3.67, 10.01], [-3.68, 5.67, 10.88], [-1.86, 3.73, 12.76], [-3.73, 5.59, 13.61], [-3.73, 3.73, 14.91], [-1.86, 5.59, 14.91], [-1.86, 3.73, 16.21], [-3.73, 5.59, 17.06], [-2.1, 3.89, 19.0], [-3.65, 5.6, 19.78], [-3.71, 3.74, 21.22], [-1.83, 5.61, 21.13], [-1.79, 3.66, 22.34], [-3.74, 7.54, 24.03], [-1.73, 7.63, 6.59], [-3.83, 9.2, 7.41], [-3.74, 7.44, 8.72], [-1.88, 9.3, 8.72], [-1.91, 7.4, 10.01], [-3.68, 9.4, 10.88], [-1.86, 7.46, 12.76], [-3.73, 9.32, 13.61], [-3.73, 7.46, 14.91], [-1.86, 9.32, 14.91], [-1.86, 7.46, 16.21], [-3.73, 9.32, 17.06], [-2.1, 7.37, 19.03], [-3.8, 9.27, 19.79], [-3.74, 7.45, 21.23], [-1.87, 9.35, 21.23], [-1.82, 7.46, 22.37], [-4.04, 10.21, 23.8], [-5.46, 3.9, 6.59], [-0.1, 1.75, 7.41], [3.71, 7.44, 8.72], [-5.61, 5.58, 8.72], [-5.64, 3.67, 10.01], [0.05, 1.94, 10.88], [-5.59, 3.73, 12.76], [0.0, 1.86, 13.61], [0.0, 0.0, 14.91], [-5.59, 5.59, 14.91], [-5.59, 3.73, 16.21], [0.0, 1.86, 17.06], [-5.56, 3.72, 19.08], [0.06, 1.74, 19.81], [3.69, 7.46, 21.19], [-5.6, 5.57, 21.17], [-5.62, 3.73, 22.53], [-0.52, 1.84, 23.41], [-5.46, 7.63, 6.59], [-0.1, 5.47, 7.41], [-0.02, 3.71, 8.72], [1.84, 5.58, 8.72], [1.82, 3.67, 10.01], [0.05, 5.67, 10.88], [1.86, 3.73, 12.76], [-0.0, 5.59, 13.61], [0.0, 3.73, 14.91], [1.86, 5.59, 14.91], [1.86, 3.73, 16.21], [-0.0, 5.59, 17.06], [-5.39, 7.64, 19.02], [0.03, 5.63, 19.75], [0.03, 3.7, 20.96], [1.82, 5.59, 21.18], [1.8, 3.7, 22.35], [-3.02, 4.93, 23.98], [2.0, 7.63, 6.59], [-0.1, 9.2, 7.41], [-0.02, 7.44, 8.72], [-1.88, 1.85, 8.72], [1.82, 7.4, 10.01], [-3.68, 1.94, 10.88], [1.86, 7.46, 12.76], [-3.73, 1.86, 13.61], [0.0, 7.46, 14.91], [-1.86, 1.86, 14.91], [1.86, 7.46, 16.21], [-3.73, 1.86, 17.06], [1.99, 7.19, 19.0], [-3.8, 1.99, 19.82], [-0.02, 7.5, 21.01], [-1.87, 1.86, 20.98], [1.81, 7.54, 22.38], [-3.15, 1.95, 23.44], [-2.83, 4.75, 38.21], [-3.68, 7.58, 38.21], [-1.11, 3.84, 37.53], [-1.92, 6.55, 37.44], [-4.51, 5.8, 37.54], [1.97, 4.75, 37.45], [0.04, 5.69, 37.1], [-0.94, 8.48, 37.09], [-3.33, 6.12, 35.95], [-2.24, 3.38, 35.95], [0.4, 9.04, 35.23], [1.42, 6.04, 35.21], [-1.39, 5.33, 35.21], [-2.27, 7.92, 35.21], [-0.37, 7.12, 34.45], [0.39, 4.26, 34.45], [-3.73, 7.55, 33.59], [-2.78, 4.76, 33.58], [-1.87, 6.66, 32.9], [-0.91, 3.8, 32.68], [-3.71, 2.87, 32.9], [0.93, 7.59, 32.68], [-0.92, 8.5, 32.0], [-0.01, 5.69, 32.02], [-4.29, 8.92, 31.16], [-3.15, 6.21, 31.15], [1.34, 6.31, 30.38], [0.51, 8.83, 30.36], [-2.38, 8.17, 30.36], [-1.35, 5.1, 30.37], [-1.28, 9.94, 29.6], [-0.56, 7.07, 29.59], [-2.83, 4.75, 28.73], [-3.7, 7.57, 28.73], [-0.97, 3.88, 27.95], [-1.87, 6.57, 27.89], [-4.67, 5.75, 27.99], [1.91, 4.72, 27.89], [0.03, 5.71, 27.2], [-0.93, 8.48, 27.21], [-3.32, 6.13, 26.31], [-2.26, 3.35, 26.18], [0.3, 9.02, 25.6], [1.34, 5.99, 25.65], [-1.37, 5.35, 25.64], [-2.23, 7.92, 25.68], [-0.4, 7.09, 24.86], [0.38, 4.26, 24.86], [2.76, 6.62, 38.21], [-1.81, 1.98, 38.21], [-2.97, 9.44, 37.53], [-0.06, 0.96, 37.44], [1.09, 7.67, 37.54], [-3.62, 2.88, 37.45], [-5.56, 3.83, 37.1], [0.92, 2.88, 37.09], [2.26, 7.99, 35.95], [-4.11, 8.98, 35.95], [-5.19, 7.17, 35.23], [-4.18, 4.17, 35.21], [-3.26, 10.92, 35.21], [-0.4, 2.32, 35.21], [-5.96, 5.25, 34.45], [-1.48, 9.85, 34.45], [-1.86, 1.96, 33.59], [2.81, 6.63, 33.58], [-0.01, 1.06, 32.9], [-2.78, 9.39, 32.68], [1.88, 4.73, 32.9], [-4.67, 5.72, 32.68], [0.94, 2.9, 32.0], [-5.6, 3.83, 32.02], [-2.43, 3.33, 31.16], [2.44, 8.08, 31.15], [-4.25, 4.44, 30.38], [-5.08, 6.96, 30.36], [-0.52, 2.58, 30.36], [-3.22, 10.69, 30.37], [0.56, 4.34, 29.59], [-6.18, 5.2, 29.59], [2.76, 6.62, 28.72], [-1.83, 1.98, 28.7], [-2.83, 9.49, 27.99], [-0.02, 0.98, 27.86], [0.94, 7.64, 27.93], [-3.67, 2.85, 27.86], [-5.56, 3.84, 27.25], [0.87, 2.89, 27.22], [2.28, 7.99, 26.14], [-4.15, 8.98, 26.28], [-5.22, 7.17, 25.67], [-4.23, 4.17, 25.67], [-3.18, 10.9, 25.67], [-0.26, 2.31, 25.57], [-5.86, 5.24, 24.9], [-1.53, 9.85, 24.9]], "relaxed_positions_A": [[-1.73, 3.9, 6.59], [-3.83, 5.47, 7.41], [-3.74, 3.71, 8.72], [-1.88, 5.58, 8.72], [-1.91, 3.67, 10.01], [-3.68, 5.67, 10.88], [-1.86, 3.73, 12.76], [-3.73, 5.59, 13.61], [-3.73, 3.73, 14.91], [-1.86, 5.59, 14.91], [-1.86, 3.73, 16.21], [-3.73, 5.59, 17.06], [-1.94, 3.91, 18.91], [-3.69, 5.58, 19.84], [-3.69, 3.75, 21.17], [-1.82, 5.61, 21.11], [-1.81, 3.66, 22.32], [-3.76, 7.55, 24.03], [-1.73, 7.63, 6.59], [-3.83, 9.2, 7.41], [-3.74, 7.44, 8.72], [-1.88, 9.3, 8.72], [-1.91, 7.4, 10.01], [-3.68, 9.4, 10.88], [-1.86, 7.46, 12.76], [-3.73, 9.32, 13.61], [-3.73, 7.46, 14.91], [-1.86, 9.32, 14.91], [-1.86, 7.46, 16.21], [-3.73, 9.32, 17.06], [-1.96, 7.51, 18.94], [-3.77, 9.3, 19.84], [-3.74, 7.44, 21.18], [-1.87, 9.35, 21.21], [-1.8, 7.46, 22.36], [-4.08, 10.19, 23.79], [-5.46, 3.9, 6.59], [-0.1, 1.75, 7.41], [3.71, 7.44, 8.72], [-5.61, 5.58, 8.72], [-5.64, 3.67, 10.01], [0.05, 1.94, 10.88], [-5.59, 3.73, 12.76], [0.0, 1.86, 13.61], [0.0, 0.0, 14.91], [-5.59, 5.59, 14.91], [-5.59, 3.73, 16.21], [0.0, 1.86, 17.06], [-5.61, 3.69, 18.97], [0.05, 1.74, 19.8], [3.69, 7.45, 21.18], [-5.6, 5.57, 21.09], [-5.59, 3.71, 22.72], [-0.56, 1.85, 23.41], [-5.46, 7.63, 6.59], [-0.1, 5.47, 7.41], [-0.02, 3.71, 8.72], [1.84, 5.58, 8.72], [1.82, 3.67, 10.01], [0.05, 5.67, 10.88], [1.86, 3.73, 12.76], [0.0, 5.59, 13.61], [0.0, 3.73, 14.91], [1.86, 5.59, 14.91], [1.86, 3.73, 16.21], [0.0, 5.59, 17.06], [-5.5, 7.62, 18.94], [0.02, 5.59, 19.72], [0.02, 3.69, 20.95], [1.81, 5.56, 21.16], [1.78, 3.66, 22.33], [-3.03, 4.99, 23.93], [2.0, 7.63, 6.59], [-0.1, 9.2, 7.41], [-0.02, 7.44, 8.72], [-1.88, 1.85, 8.72], [1.82, 7.4, 10.01], [-3.68, 1.94, 10.88], [1.86, 7.46, 12.76], [-3.73, 1.86, 13.61], [0.0, 7.46, 14.91], [-1.86, 1.86, 14.91], [1.86, 7.46, 16.21], [-3.73, 1.86, 17.06], [1.94, 7.24, 18.93], [-3.83, 1.95, 19.82], [-0.02, 7.49, 21.0], [-1.88, 1.86, 20.97], [1.82, 7.54, 22.34], [-3.17, 1.94, 23.42], [-2.83, 4.72, 38.21], [-3.67, 7.55, 38.21], [-1.1, 3.81, 37.53], [-1.92, 6.52, 37.44], [-4.5, 5.77, 37.54], [1.98, 4.71, 37.45], [0.04, 5.66, 37.1], [-0.93, 8.44, 37.09], [-3.32, 6.09, 35.95], [-2.24, 3.35, 35.95], [0.41, 9.0, 35.23], [1.42, 6.0, 35.21], [-1.39, 5.3, 35.21], [-2.26, 7.89, 35.21], [-0.36, 7.09, 34.45], [0.39, 4.23, 34.45], [-3.72, 7.52, 33.59], [-2.78, 4.73, 33.58], [-1.86, 6.63, 32.9], [-0.91, 3.77, 32.68], [-3.7, 2.84, 32.9], [0.93, 7.55, 32.68], [-0.92, 8.47, 32.0], [0.0, 5.66, 32.02], [-4.28, 8.89, 31.16], [-3.14, 6.18, 31.15], [1.35, 6.28, 30.38], [0.52, 8.8, 30.36], [-2.38, 8.14, 30.36], [-1.35, 5.07, 30.37], [-1.27, 9.9, 29.56], [-0.53, 7.05, 29.55], [-2.82, 4.73, 28.72], [-3.7, 7.55, 28.73], [-0.97, 3.84, 27.91], [-1.84, 6.54, 27.89], [-4.66, 5.74, 27.95], [1.88, 4.68, 27.89], [0.02, 5.67, 27.16], [-0.93, 8.47, 27.16], [-3.3, 6.13, 26.26], [-2.24, 3.33, 26.06], [0.32, 9.0, 25.6], [1.36, 6.0, 25.68], [-1.39, 5.33, 25.66], [-2.28, 7.95, 25.7], [-0.51, 7.05, 24.84], [0.5, 4.29, 24.84], [2.77, 6.59, 38.21], [-1.81, 1.95, 38.21], [-2.97, 9.4, 37.53], [-0.05, 0.93, 37.44], [1.09, 7.63, 37.54], [-3.62, 2.85, 37.45], [-5.55, 3.8, 37.1], [0.93, 2.85, 37.09], [2.27, 7.96, 35.95], [-4.1, 8.94, 35.95], [-5.19, 7.14, 35.23], [-4.17, 4.14, 35.21], [-3.25, 10.89, 35.21], [-0.4, 2.29, 35.21], [-5.96, 5.22, 34.45], [-1.47, 9.82, 34.45], [-1.85, 1.93, 33.59], [2.82, 6.6, 33.58], [0.0, 1.03, 32.9], [-2.77, 9.36, 32.68], [1.89, 4.7, 32.9], [-4.66, 5.69, 32.68], [0.95, 2.87, 32.0], [-5.59, 3.8, 32.02], [-2.42, 3.29, 31.16], [2.45, 8.05, 31.15], [-4.24, 4.41, 30.38], [-5.07, 6.93, 30.36], [-0.51, 2.55, 30.36], [-3.21, 10.66, 30.37], [0.55, 4.3, 29.56], [-6.17, 5.16, 29.57], [2.77, 6.6, 28.72], [-1.84, 1.95, 28.69], [-2.85, 9.48, 27.95], [0.03, 0.97, 27.87], [0.93, 7.62, 27.91], [-3.71, 2.8, 27.86], [-5.56, 3.82, 27.21], [0.9, 2.86, 27.17], [2.24, 8.0, 26.03], [-4.17, 8.97, 26.24], [-5.18, 7.14, 25.69], [-4.22, 4.22, 25.69], [-3.21, 10.86, 25.68], [-0.3, 2.33, 25.6], [-5.91, 5.18, 24.87], [-1.51, 9.9, 24.87]], "largest_force_eV_per_A": 0.079}, "notes_on_the_results": {"warnings": ["The joined cell has rearranged, moving an atom of F in BiOF by 3.2 Å, and another search could end elsewhere.", "The crystals have begun to react or mix, and the values include that. These atoms have lost at least half of their shortest bonds to their own crystal, and are bonded to the other: 1 F of BiOF (from Bi to Mo).", "The comparison with measurements had no search of the whole zone, and took every spin–orbit shift from r²SCAN, so it doesn't test how the edges of BiOF are found here."], "why_null": "Values of bare_work_function_eV, work_of_separation_J_per_m2, interface_dipole_eV and other_endings that aren't known to be sound are left out."}, "run_times": ["structure search with the learned potential PET-MAD and D3 (186 atoms): 600 s on 16 vCPUs (AMD EPYC).", "r²SCAN+rVV10 potentials and edges of a bulk crystal in our DFT code (6 atoms): 4 s on 16 vCPUs (AMD EPYC).", "HSE06 band edges of a bulk crystal in our DFT code (6 atoms): 6 s on 16 vCPUs (AMD EPYC).", "r²SCAN+rVV10 relaxation of a slab in our DFT code, 6 runs (90 to 186 atoms): 92 to 1,231 s each on 16 vCPUs (AMD EPYC, Intel Xeon).", "r²SCAN+rVV10 single point of a slab in our DFT code, 2 runs (186 atoms): 183 to 223 s each on 60 vCPUs (AMD EPYC, Intel Xeon).", "r²SCAN+rVV10 single point of a slab in our DFT code, 3 runs (90 to 96 atoms): 69 to 94 s each on 16 vCPUs (AMD EPYC).", "HSE06 band edges of BiOF, at listed points and over the zone, in our DFT code (6 atoms): 12 s on 16 vCPUs (AMD EPYC).", "HSE06 band edges of BiOF over the zone, without and with spin–orbit coupling, each started from r²SCAN, in our DFT code (6 atoms): 38 s on 16 vCPUs (Intel Xeon)."]}